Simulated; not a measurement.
{"reaction": "AlH(CH3)2 + F → AlH(CH2)(CH3) + HF", "what": "Abstraction in the gas: F takes H from C.", "about": "One reaction of two uncharged molecules in the gas. The first is a precursor for atomic layer or chemical vapour deposition, a fragment of one or the product of its earlier exchanges, and the other a co-reactant, etchant, by-product or radical that it may meet. Such reactions run where doses overlap, and are only analogues of those on a surface. The reaction was listed by rule, so the same pair may react faster in another way, and its molecules may never have been made. Each is taken as a monomer, though some, such as BH3 and many of Al's, dimerise. Formulas show which atoms are joined, and no multiple bonds.", "method": {"program": "PySCF 2.15.1, in Gaussian basis sets with density fitting. Elements beyond Kr have scalar-relativistic core potentials, and lighter ones no relativity.", "search": "The learned potential OrbMol-v2 searched each molecule's shapes, conformers and spins. It sought the path from random guesses with the bonds half made, and by drawing the free molecules together, and followed each saddle down on both sides. Isomers of one complex are taken to interconvert freely.", "structures": "The lowest few forms of each molecule and the lowest path's saddles were relaxed in ωB97X-D3(BJ), in def2-TZVP with def2-SVP on C and H. So were that path's intermediates, and the reactants' complex and the deepest one where the potential binds them by over 34 kJ/mol, in one whole spin. That functional also gave the harmonic vibrations (by finite differences), the dipoles, the Mayer bond orders and the Hirshfeld charges, whose free atoms are spherical, spin-restricted Hartree–Fock ones.", "energies": "Single points on those structures in def2-TZVPD, with no counterpoise correction. ωB97M-V is the main method, and each molecule has the spin that is lowest in it. Open shells are unrestricted, and so is a singlet saddle, pair's complex or molecule with a partly filled d shell, where ωB97X-D3(BJ) finds that lower. Those states were tested for stability only in that functional, from which the others start. The d⁰ molecules of Cr, Ru and Os were tested too, unless a doubt says otherwise, but are taken as open shells only where all four functionals prefer that by 8 kJ/mol or more, since exact exchange favours it. Other singlet molecules are restricted and untested. r²SCAN has no exact exchange, and usually puts barriers too low. Spin–orbit coupling is left out, but for the levels of free O, OH and halogen atoms, which are from separate first-order PBE0 runs in our DFT code.", "CCSD(T)": "On restricted Hartree–Fock orbitals with a frozen core, in def2-TZVPP, plus MP2's change on going to def2-QZVPP. It isn't extrapolated to a complete basis. Transition metals' outer s and p shells, and the d shells of Ga to Br and In to I, are correlated in these valence bases with no counterpoise correction, which overbinds their saddles and complexes (by up to 26 kJ/mol, or 39%, in a few tests in MP2).", "thermal_terms": "Ideal gases at 1 bar, of rigid rotors with unscaled harmonic vibrations, each in one conformer. The entropy of modes under about 100 cm⁻¹ is damped by Grimme's formula. All the methods share these terms.", "rates": "Transition-state theory from the free reactants over each saddle, with Eckart's tunnelling. That is in series with their meeting, as hard spheres 5 Å across, and with the products' parting, by detailed balance with such a meeting (or for a single product, with its falling apart at kT/h). They're forward rates, in the limit of high pressure, with any complex in a steady state. An error of 10 kJ/mol changes one eightfold at 300 °C. The shared entropies' error can be tenfold too, and isn't in the spread."}, "known_errors": ["Against measurements on small molecules, ωB97M-V missed three of our five marks. Its reaction enthalpies are off by 7 kJ/mol on average (8%) in 27 cases with no transition metal, which passed, and by 20 (24%) in 14 with one, which missed. Its 16 rates of abstraction are off threefold on average, which passed. Its 12 other rates are off twentyfold, and their changes between like cases by 106%, which missed. The worst are its only two of transition metals: Ti(NMe2)4 with NH3 is ten million times too slow, for no known reason, and Fe(CO)4 with H2, which changes spin, 20,000 times too fast. Its 20 activation energies are off by 7 kJ/mol (42%), which missed. In that order CCSD(T), which lacks that Ti case, is off by 6%, 16%, elevenfold, eightfold and 21%. Four more cases have no calculated rate. Nearly all the rates are of silanes and germanes, and none is of Mo, W, Ru, Rh or Ir, nor of an exchange between centres, a silylation, an addition to an oxo or a transfer of O.", "In 47 random cases with a rate, most of them small, a separate search from other random starts gave one over ten times higher in 1 (2%), by 300,000 times, and over ten times lower in 2.", "DFT refines only the potential's lowest saddle for a stage, unless that fails. "], "molecules": {"AlH(CH3)2": {"spin": "singlet", "reacting_bonds": ["C–H 1.11 Å, order 0.93"], "charges_e": ["Al +0.55", "C -0.32"], "dipole_D": 0.75, "symmetry_number": 2}, "F": {"spin": "doublet", "dipole_D": 0.0, "symmetry_number": 1}, "AlH(CH2)(CH3)": {"spin": "doublet", "charges_e": ["Al +0.52"], "dipole_D": 0.84, "symmetry_number": 1}, "HF": {"spin": "singlet", "reacting_bonds": ["F–H 0.93 Å, order 0.97"], "charges_e": ["F -0.22"], "dipole_D": 1.9, "symmetry_number": 1}}, "reaction_enthalpy_at_298_K_kJ_mol": {"ωB97M-V": -150.1, "PW6B95-D3(BJ)": -149.6, "PBE0-D3(BJ)": -149.8, "r²SCAN-D4": -161.3, "CCSD(T)": -158.5, "range": "11.7 kJ/mol, 8% of their mean size", "signs": "agree"}, "of_which_zero_point_kJ_mol": -7.6, "reaction_entropy_at_298_K_J_mol_K": 12.0, "ωB97M-V_reaction_free_energy_at_1_bar_kJ_mol": {"100 °C": -154.9, "200 °C": -156.8, "300 °C": -158.8, "400 °C": -160.8}, "paths": [{"whole_spin": "doublet", "tries": 312, "path": "The lowest found. A lower one may exist.", "stages": [{"saddle_between": "the reactants' complex and the products' complex, by descents in DFT", "imaginary_mode_cm-1": "165i", "enthalpy_over_the_free_reactants_at_298_K_kJ_mol": {"ωB97M-V": -185.2, "PW6B95-D3(BJ)": -186.0, "PBE0-D3(BJ)": -189.9, "r²SCAN-D4": -210.4, "CCSD(T)": -189.2, "range": "25.2 kJ/mol, 13% of their mean size", "signs": "agree"}, "of_which_zero_point_kJ_mol": -3.6, "entropy_at_298_K_J_mol_K": -128.1, "parting": ["C–H 1.70 Å, order 0.26"], "forming": ["F–H 1.02 Å, order 0.69"], "other_bonds_between_the_two": ["Al–F 2.03 Å, order 0.38"], "charge_on_the_first_reactants_atoms_e": 0.11, "spin_on_them": 0.94, "structure_Å": "Al 0.00 0.00 0.00; C 1.84 0.52 -0.35; H 2.50 0.25 0.50; H 1.95 1.60 -0.51; H 2.24 0.00 -1.24; C -1.13 1.32 1.03; H -2.03 1.04 1.60; H -0.75 2.30 1.37; H -1.40 1.28 -0.65; H -0.50 -1.50 0.09; F -1.10 0.81 -1.50"}], "lowest_complexes_found": [{"what": "the reactants' complex", "enthalpy_over_the_free_reactants_at_298_K_kJ_mol": {"ωB97M-V": -344.0, "PW6B95-D3(BJ)": -350.0, "PBE0-D3(BJ)": -343.2, "r²SCAN-D4": -369.7, "range": "26.5 kJ/mol, 8% of their mean size", "signs": "agree"}, "entropy_at_298_K_J_mol_K": -101.6, "parting": ["C–H 1.09 Å, order 0.95"], "forming": ["F–H 3.00 Å, order 0.00"], "other_bonds_between_the_two": ["Al–F 1.67 Å, order 1.03"], "charge_on_the_first_reactants_atoms_e": 0.32, "spin_on_them": 0.98}]}], "rates": {"°C": [100, 200, 300, 400], "log10_rate_constant_cm3_per_molecule_and_s": {"ωB97M-V": [-9.2, -9.2, -9.1, -9.1], "PW6B95-D3(BJ)": [-9.2, -9.2, -9.1, -9.1], "PBE0-D3(BJ)": [-9.2, -9.2, -9.1, -9.1], "r²SCAN-D4": [-9.2, -9.2, -9.1, -9.1], "CCSD(T)": [-9.2, -9.2, -9.1, -9.1], "range": [0.0, 0.0, 0.0, 0.0]}, "ωB97M-V_log10_chance_per_collision": [0.0, 0.0, 0.0, 0.0], "ωB97M-V_limited_at_300_°C_by": "the reactants' meeting, so this is only a ceiling, and the need to line up can make the real rate far lower", "ωB97M-V_tunnelling_factor_at_the_highest_saddle": [1.0, 1.0, 1.0, 1.0]}, "doubts": ["Some of these results are doubtful; see the notes after them."], "notes_on_the_results": {"doubts": ["Its highest saddle lies below the free reactants in electronic energy, where transition-state theory overstates the rate. No barrier was sought on the way into the complex before it.", "At 100 °C and 1 bar a complex's free energy in ωB97M-V is 151 kJ/mol under both the free reactants' and the products'. So once collisions have cooled it the pair can be held there, and the products may come far more slowly than this rate, which counts only free reactants."]}, "run_times": ["search over shapes, conformers and spins, with the learned potential OrbMol-v2, 3 runs (2 to 10 atoms): 12 to 25 s each on 4 vCPUs (AMD EPYC).", "ωB97X-D3(BJ) relaxations and vibrations, and single points in four functionals, in PySCF, 4 runs (1 to 10 atoms): 7 to 182 s each on 4 vCPUs (AMD EPYC, Intel Xeon).", "search for a reaction's path, with the learned potential OrbMol-v2, 2 runs (11 atoms): 206 to 380 s each on 16 vCPUs (AMD EPYC).", "ωB97X-D3(BJ) saddle search and vibrations, and single points in four functionals, in PySCF (11 atoms): 1,107 s on 4 vCPUs (Intel Xeon).", "ωB97X-D3(BJ) relaxation of a complex, its vibrations, and single points in four functionals, in PySCF (11 atoms): 267 s on 4 vCPUs (AMD EPYC).", "CCSD(T) in a triple-zeta basis, and MP2 in that and a quadruple-zeta one, in PySCF, 2 runs (9 to 11 atoms): 284 to 685 s each on 8 vCPUs (AMD EPYC).", "CCSD(T) in a triple-zeta basis, and MP2 in that and a quadruple-zeta one, in PySCF, 3 runs (1 to 10 atoms): 4 to 158 s each on 4 vCPUs (AMD EPYC, Intel Xeon)."]}